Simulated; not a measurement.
{"formula": "ZrS", "space_group": "P6_3/mmc", "property": "Bader charges", "method": {"name": "r²SCAN, with Bader's analysis of the density", "program": "our DFT code", "known_error": "In our tests on over 100 crystals, our DFT code's and VASP's mean charges of an element differed by 0.01 e in the median, and by about 0.3 e at most, in perchlorates, where our DFT code's match a calculation with all the electrons."}, "notes": ["A Bader charge is not an oxidation state: in a salt it's usually smaller, and in an alloy it also counts how the atoms share the space.", "Our own script averages the atoms' charges, and gives any maximum of the density on a bond between two like atoms of a non-metal or metalloid to those atoms.", "Electrons between the atoms, as in an electride, count as an atom's unless the density has a maximum there."], "values": {"mean_charges_e": {"Zr": 1.53, "S": -1.53}, "mean_basin_volumes_Å3": {"Zr": 14.5, "S": 20.9}}, "structure": {"cell": {"a": 3.403, "c": 7.069}, "sites": [["Zr", "2a", 0, 0, 0], ["S", "2c", "1/3", "2/3", 0.25]], "relaxed_in": "r²SCAN", "starting_structure": "a guess, made by putting other elements into a known structure and scaling its cell"}, "ground_state": {"method": "r²SCAN", "program": "our DFT code", "energy_above_hull_meV_per_atom": 104, "magnetic_order": "none"}, "notes_on_the_results": {"notes": ["The remaining notes are on the crystal's structure and ground state.", "The crystal's relaxation began in space group Pnma with 8 atoms in the primitive cell, and ended within 0.03 Å of the higher symmetry of space group P6_3/mmc.", "The crystal lies 104 meV per atom above another structure of this formula, one built by analogy with a form of HfS, in space group P-6m2."]}, "run_times": {"this_property": ["Our DFT code, r²SCAN single point with Bader charges (4 atoms, 4,000 k-points): 10 s on 4 vCPUs (AMD EPYC)."]}}